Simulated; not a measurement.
{"formula": "Sr2PtTiO6", "space_group": "P2_1/c", "property": "effective masses", "method": {"name": "r²SCAN without spin–orbit coupling or phonons, as the bare bands' conductivity masses, averaged over each edge's carriers at 300 K", "program": "The DFT code and BoltzTraP2 26.3.1", "known_error": "We have no test on the edges of a gap that may lie between d levels, whose masses depend strongly on the functional."}, "notes": ["A carrier's mass is the harmonic mean over directions.", "The distance to the next band is the least at one k-point, among the states within 0.1 eV of the edge.", "Spin–orbit coupling on its heavy atoms can change the masses markedly.", "Coordinates of k are in the reciprocal axes of the conventional cell.", "The remaining notes are on the crystal's structure and ground state.", "In our tests on compounds of Rh, Ir, Pd, Pt or Au with oxygen or a halogen, the gap in r²SCAN was typically 30 to 50% narrower than HSE06's, which may itself be too wide.", "With spin–orbit coupling a gap in r²SCAN is usually too narrow, so it needn't be nearer the real one than the gap without."], "caution": "Some of these results are doubtful; see the notes after them.", "values": {"electron_mass_mₑ": 0.45, "electron_masses_by_direction_mₑ": {"normal to the ab plane": 0.32, "along a": 0.56, "along b": 0.58}, "electron_density_of_states_mass_mₑ": 2.6, "effective_density_of_conduction_states_at_300_K_per_cm3": 1.1e+20, "conduction_bottom_at": "Γ", "distance_to_the_next_conduction_band_eV": 0.0, "hole_mass_mₑ": 2.7, "hole_masses_by_direction_mₑ": {"at 3° from a": 2.5, "along b": 2.5, "at 3° from the normal to the ab plane": 3.5}, "hole_density_of_states_mass_mₑ": 8.3, "effective_density_of_valence_states_at_300_K_per_cm3": 6e+20, "valence_top_at": "zone-boundary point k = (0.5, 0.5, −0.5)", "distance_to_the_next_valence_band_eV": 0.0}, "structure": {"cell": {"a": 5.576, "b": 5.534, "c": 9.616, "beta": 125.42}, "sites": [["Sr", "4e", 0.2515, 0.0105, 0.7497], ["Pt", "2a", 0, 0, 0], ["Ti", "2d", 0.5, 0, 0.5], ["O", "4e", 0.2074, 0.0019, 0.2536], ["O", "4e", 0.2614, 0.7305, 0.024], ["O", "4e", 0.2941, 0.2365, 0.0241]], "relaxed_in": "r²SCAN", "starting_structure": "a guess, made by putting other elements into another crystal's structure, and relaxing or resizing it with learned potentials"}, "ground_state": {"method": "r²SCAN", "program": "dft", "energy_above_hull_meV_per_atom": 0, "magnetic_order": "none"}, "notes_on_the_results": {"notes": ["The valence band comes within 0.02 eV of its top at Γ too.", "Two bands meet at the valence top, to within 5 meV.", "The gap of these bands, 1.44 eV, is well under HSE06's with spin–orbit coupling, 2.55, so their edges may be other states than the real ones, or have other shapes."]}, "run_times": {"this_property": ["r²SCAN single point with band energies, 6 runs (20 atoms, 36 k-points): from 10 s (bands at 67 k-points) to 32 s (bands at 320 k-points) on 16 vCPUs (AMD EPYC), summing to 1.8 min.", "r²SCAN single point with band energies (20 atoms, 36 k-points, bands at 1 k-point): 10 s on 4 vCPUs (AMD EPYC).", "BoltzTraP2, band interpolation and Boltzmann transport (20 atoms, 7 bands, 747 irreducible k-points): 26 s on 4 vCPUs (Intel Xeon).", "Together these used 30 vCPU-minutes."]}}